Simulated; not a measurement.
{"material": "amorphous Si₈₂Mg₁₈ oxynitride with 38% N", "family": "silicate, aluminate and oxynitride glasses", "design": {"Al": 0, "Mg": 18, "Sr": 0, "La": 0, "Y": 0, "Sc": 0, "Ta": 0, "Ti": 0, "nitrogen": 38}, "nominal_atomic_percent": {"Si": 32.42, "Mg": 7.12, "O": 37.49, "N": 22.98}, "method": "One small cell of this glass, which a learned potential quenched from the melt. r²SCAN in the DFT code relaxed the atoms without spin, in a cell whose volume the potential had set, and HSE06 was run on the result. A gap lies between a cell's highest filled and lowest empty levels at Γ, so tail and defect states count. The formation energy is from the elements' crystals and O₂ and N₂ molecules, with no correction. The quench is many orders of magnitude faster than any real melt's, and the glass has no hydrogen or pores, so a deposited film may be denser or lighter. This composition may crystallise, unmix or lose nitrogen when it is really melted.", "check_against_measurements": "None of these values has been checked against measurements.", "atoms_in_the_cell": {"Mg": 5, "N": 18, "O": 30, "Si": 26}, "shows_crystalline_order": false, "formation_energy_ev_per_atom": -2.105, "r2scan_gap_ev": 3.671, "hse06_gap_ev": 4.534, "relaxation": {"converged": true, "steps": 9, "energy_change_ev": -0.107, "largest_force_left_ev_per_angstrom": 0.01}, "structure_from_the_learned_potential": {"cubic_cell_side_angstrom": 9.975, "positions_angstrom": {"Mg": [[1.988, 4.005, 2.381], [4.141, 7.579, 3.079], [9.407, 9.946, 2.479], [8.182, 6.392, 9.171], [7.426, 8.03, 1.987]], "N": [[4.959, 4.073, 2.23], [9.337, 3.636, 5.251], [3.19, 8.139, 1.266], [4.447, 0.913, 6.536], [4.401, 8.323, 4.971], [0.849, 9.581, 0.348], [1.822, 2.49, 4.128], [2.293, 9.886, 6.115], [2.926, 4.969, 3.927], [9.905, 8.318, 5.857], [9.135, 8.055, 8.589], [3.831, 0.522, 3.554], [1.146, 6.499, 0.276], [4.544, 3.389, 5.057], [7.273, 4.59, 6.272], [0.057, 4.574, 2.125], [7.408, 3.681, 3.503], [2.329, 1.625, 8.635]], "O": [[0.569, 7.556, 2.313], [7.633, 3.194, 1.201], [3.667, 5.924, 9.027], [5.084, 6.683, 6.972], [9.808, 1.013, 5.396], [9.462, 2.064, 3.003], [9.337, 5.922, 7.217], [2.176, 1.648, 1.609], [7.915, 3.367, 8.672], [8.399, 8.701, 3.595], [6.4, 5.473, 8.75], [5.455, 3.17, 7.634], [6.144, 1.497, 2.501], [6.799, 2.013, 5.657], [1.706, 4.333, 8.904], [5.402, 6.085, 4.244], [8.381, 6.491, 1.124], [4.682, 0.274, 0.753], [8.668, 0.727, 8.671], [1.199, 9.902, 3.637], [3.488, 9.24, 8.628], [5.399, 7.792, 9.528], [8.265, 9.416, 0.94], [2.308, 3.569, 6.532], [8.883, 6.234, 4.659], [0.133, 2.203, 0.147], [0.125, 2.707, 7.621], [1.624, 6.901, 7.68], [5.704, 8.738, 2.519], [7.064, 7.73, 5.672]], "Si": [[5.508, 7.226, 5.495], [4.625, 4.648, 3.774], [9.157, 9.398, 9.565], [5.267, 2.352, 6.208], [3.102, 0.45, 7.58], [8.514, 7.816, 4.91], [6.321, 3.12, 2.273], [7.573, 3.335, 5.115], [5.081, 6.505, 8.559], [1.468, 1.217, 0.154], [8.851, 5.159, 5.864], [2.039, 5.92, 8.939], [9.934, 6.153, 1.549], [3.851, 9.841, 5.232], [6.757, 4.109, 7.817], [2.311, 1.119, 3.18], [0.102, 7.451, 7.361], [4.187, 8.837, 0.086], [1.546, 8.039, 1.021], [8.749, 3.508, 2.373], [2.835, 3.649, 5.001], [5.117, 0.27, 2.348], [9.097, 2.268, 8.807], [0.146, 2.351, 4.54], [0.814, 9.688, 5.338], [1.662, 3.07, 7.912]]}}, "structure_relaxed_by_dft": {"cubic_cell_side_angstrom": 9.975, "positions_angstrom": {"Mg": [[2.037, 4.092, 2.409], [4.105, 7.602, 3.084], [9.399, 9.931, 2.475], [8.18, 6.404, 9.17], [7.403, 8.011, 1.981]], "N": [[4.934, 4.064, 2.248], [9.331, 3.64, 5.231], [3.166, 8.143, 1.26], [4.452, 0.901, 6.538], [4.408, 8.3, 4.986], [0.823, 9.565, 0.319], [1.851, 2.505, 4.1], [2.305, 9.871, 6.112], [2.955, 5.006, 3.97], [9.895, 8.336, 5.852], [9.127, 8.052, 8.575], [3.849, 0.511, 3.553], [1.127, 6.492, 0.26], [4.561, 3.367, 5.064], [7.285, 4.589, 6.289], [0.06, 4.588, 2.145], [7.391, 3.678, 3.52], [2.304, 1.613, 8.619]], "O": [[0.532, 7.576, 2.273], [7.63, 3.208, 1.222], [3.659, 5.933, 9.047], [5.079, 6.652, 6.976], [9.847, 1.04, 5.41], [9.444, 2.064, 3.009], [9.375, 5.92, 7.205], [2.177, 1.585, 1.596], [7.915, 3.378, 8.688], [8.377, 8.689, 3.59], [6.4, 5.471, 8.772], [5.459, 3.165, 7.653], [6.143, 1.494, 2.49], [6.812, 2.006, 5.687], [1.705, 4.348, 8.87], [5.461, 6.058, 4.271], [8.364, 6.476, 1.121], [4.699, 0.272, 0.738], [8.669, 0.733, 8.667], [1.204, 9.899, 3.631], [3.462, 9.231, 8.63], [5.393, 7.793, 9.526], [8.259, 9.391, 0.932], [2.298, 3.536, 6.511], [8.87, 6.246, 4.65], [0.149, 2.217, 0.137], [0.105, 2.731, 7.618], [1.641, 6.941, 7.679], [5.691, 8.724, 2.511], [7.065, 7.736, 5.696]], "Si": [[5.519, 7.206, 5.506], [4.647, 4.656, 3.797], [9.134, 9.393, 9.553], [5.279, 2.338, 6.225], [3.111, 0.454, 7.578], [8.5, 7.828, 4.919], [6.309, 3.122, 2.281], [7.578, 3.319, 5.127], [5.074, 6.506, 8.561], [1.455, 1.189, 0.148], [8.853, 5.167, 5.857], [2.034, 5.936, 8.923], [9.92, 6.154, 1.533], [3.869, 9.821, 5.226], [6.749, 4.112, 7.831], [2.331, 1.112, 3.176], [0.11, 7.458, 7.352], [4.176, 8.841, 0.087], [1.524, 8.04, 0.995], [8.739, 3.531, 2.403], [2.87, 3.657, 5.001], [5.133, 0.26, 2.336], [9.092, 2.274, 8.809], [0.174, 2.369, 4.518], [0.823, 9.691, 5.337], [1.652, 3.067, 7.899]]}}, "run_times": ["a learned potential's quench at 7 K/ps in LAMMPS, 4 melts to a run, 4 runs (399 to 402 atoms): 4,402 to 4,621 s each on 4 vCPUs (AMD EPYC).", "a learned potential's quench of 6 small cells in LAMMPS (78 atoms): 342 s on 4 vCPUs (AMD EPYC).", "r²SCAN relaxation, 6 runs (78 to 79 atoms): 23 to 65 s each on 16 vCPUs (AMD EPYC, Intel Xeon).", "r²SCAN single point, 6 runs (78 to 79 atoms): 5 to 9 s each on 16 vCPUs (AMD EPYC).", "HSE06 single point, 6 runs (78 to 79 atoms): 12 to 45 s each on 16 vCPUs (AMD EPYC, Intel Xeon)."]}